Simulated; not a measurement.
{"formula": "RbAgCdTe2", "space_group": "I-4m2", "property": "Bader charges", "method": {"name": "r²SCAN+rVV10, with Bader's analysis of the density", "program": "our DFT code", "known_error": "In our tests on over 100 crystals, our DFT code's and VASP's mean charges of an element differed by 0.01 e in the median, and by about 0.3 e at most, in perchlorates, where our DFT code's match a calculation with all the electrons."}, "notes": ["A Bader charge is not an oxidation state: in a salt it's usually smaller, and in an alloy it also counts how the atoms share the space.", "Our own script averages the atoms' charges, and gives any maximum of the density on a bond between two like atoms of a non-metal or metalloid to those atoms.", "The values leave out spin–orbit coupling.", "The remaining notes are on the crystal's structure and ground state.", "r²SCAN+rVV10 puts Cu's and Ag's filled d levels too high, so such a compound's gap is typically 0.6 to 1.1 eV too narrow, and can close.", "With spin–orbit coupling a gap in r²SCAN+rVV10 is usually too narrow, so it needn't be nearer the real one than the gap without."], "values": {"mean_charges_e": {"Rb": 0.8, "Ag": 0.1, "Cd": 0.6, "Te": -0.75}, "mean_basin_volumes_Å3": {"Rb": 29.5, "Ag": 22.7, "Cd": 21.1, "Te": 42.3}}, "structure": {"cell": {"a": 4.521, "c": 15.458}, "sites": [["Rb", "2a", 0, 0, 0], ["Ag", "2c", 0, 0.5, 0.25], ["Cd", "2d", 0, 0.5, 0.75], ["Te", "4e", 0, 0, 0.3667]], "relaxed_in": "r²SCAN+rVV10", "starting_structure": "a guess, made by putting other elements into another crystal's structure, and relaxing or resizing it with learned potentials"}, "ground_state": {"method": "r²SCAN+rVV10", "program": "our DFT code", "energy_above_hull_meV_per_atom": 0, "magnetic_order": "none"}, "run_times": {"this_property": ["Our DFT code, r²SCAN+rVV10 single point with Bader charges (5 atoms, 243 k-points): 20 s on 4 vCPUs (Intel Xeon)."]}}